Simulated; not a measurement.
{"material": "F-43m AlSb(110) on Ama2 Sr₂SnS₄(100)", "family": "junctions of semiconductors and insulators", "design": {"substrate": "Sr2SnS4", "film": "AlSb", "fit": 1}, "method": "One abrupt interface between two stoichiometric slabs in vacuum, at 0 K, with the film strained to the substrate. Indices are on the axes of each space group's standard setting. Each crystal was relaxed beforehand in r²SCAN+rVV10 in VASP. The learned potential PET-MAD ranked its faces and endings, and with D3 chose the arrangement, and but for magnetic metals and some other magnets set the film's thinning and inner displacements and each slab's far face, which DFT holds as they are. r²SCAN+rVV10 in our DFT code (PAW, 480 eV, dipole correction) relaxed up to 6 Å on each side of the interface, and the same atoms of each slab alone, for up to three pairs of endings. The values are those of the pair with the highest work of separation less the cost of its two cuts, which is the potential's less what the bare slabs gain in DFT. Band edges are those of the unstrained bulk crystals in HSE06, plus any spin–orbit shift from r²SCAN in VASP, lined up by the atoms' potentials in each slab's middle, and followed to the interface along any field there.", "check_against_measurements": {"summary": "The valence offsets were compared with published measurements on 103 pairs, whatever face was measured, and the conduction offsets on 40, many of them derived from measured gaps. They were 0.91 and 0.93 eV off (root mean square). Half of the valence offsets were within 0.38 eV, but 19 missed by over 1 eV, and the worst by 3.9 eV. Sorted afterwards, those with a face that is said to be made neutral by a partly filled plane, or with a warning of a field, did no better than predicting no change, and those with a gap of over 6 eV were about 1.2 eV off. The work and the dipole are unchecked. About a fifth of the library was added after this comparison: most of its magnets, ordered alloys and semimetals, every crystal of over 24 atoms, and those with Pr, Nd or a noble gas.", "properties": {"valence offset": {"bar": "missed, with a mean error in a change of 0.92 eV, against a bar of 0.35 and 1.76 for predicting no change", "least_change_taken_as_resolved": "0.95 eV"}, "conduction offset": {"bar": "missed, with a mean error in a change of 0.70 eV, against a bar of 0.35 and 1.42 for predicting no change", "least_change_taken_as_resolved": "0.95 eV"}}}, "known_limit": "Our DFT code often warns that a k-mesh, which is shifted off Γ, lacks the crystal's symmetry. For 107 bulk crystals with that warning, the HSE06 gaps were within 0.1 eV of VASP's. Its effect on the slabs is untested.", "warnings": ["Nothing tests how far the two crystals would react in time, or whether this interface could be grown. Other faces, endings or oxygen contents can give very different values."], "caution": "Some of these results are doubtful; see the notes after them.", "substrate": {"formula": "Sr2SnS4", "space_group": "Ama2", "lattice_lengths_A": [9.994, 10.327, 7.275], "face": "(100)", "cells_in_the_ending": 2, "outer_planes_before_relaxing": "Sr, S₂ at 0.5 Å, Sr₂Sn₂S₄ at 2.5 Å", "on_the_relaxed_bare_face": "each element's outermost atom lies at a depth of 0.0 Å for Sr, 0.2 Å for S and 2.0 Å for Sn", "hse06_gap_eV": 3.59, "r2scan_rvv10_gap_without_spin_orbit_coupling_eV": 3.03, "spin_orbit_coupling_included": true, "bare_ionisation_energy_eV": 5.59, "bare_electron_affinity_eV": 2.01}, "film": {"formula": "AlSb", "space_group": "F-43m", "lattice_lengths_A": [6.165, 6.165, 6.165], "face": "(110)", "cells_in_the_ending": 1, "outer_planes_before_relaxing": "AlSb, AlSb at 2.2 Å", "on_the_relaxed_bare_face": "each element's outermost atom lies at a depth of 0.0 Å for Sb and 0.9 Å for Al", "note": "The lattice lengths are the unstrained crystal's, and the bare levels the strained film's.", "hse06_gap_eV": 1.55, "r2scan_rvv10_gap_without_spin_orbit_coupling_eV": 1.45, "spin_orbit_coupling_included": true, "bare_ionisation_energy_eV": 4.9, "bare_electron_affinity_eV": 3.34}, "fit": "3 cells of AlSb(110) on 2 of Sr₂SnS₄(100), with [1-1-2] along [001], in 75.1 Å² and 122 atoms; the film is strained by −3.3% and −3.7% in the plane and +2.5% along its normal", "values": {"valence_offset_eV": 2.06, "conduction_offset_eV": 0.03, "work_of_separation_J_per_m2": 0.73, "shortest_distance_across_A": 2.37, "interface_dipole_eV": 1.37, "alignment": "between types I and II, as the two conduction edges are nearly level"}, "standard_errors": {}, "definitions": {"valence_offset_eV": "The film's valence edge less the substrate's.", "conduction_offset_eV": "The film's conduction edge less the substrate's.", "work_of_separation_J_per_m2": "The energy to part the interface into two relaxed slabs, with the film still strained.", "shortest_distance_across_A": "The shortest distance between an atom of the substrate and one of the film.", "interface_dipole_eV": "How far joining raises the film's levels against the substrate's, from where a common vacuum level puts them."}, "search": ["the learned potential PET-MAD, with D3's dispersion, relaxed 32 placings, and has a work of separation of 0.74 J/m² for this one", "Sr₂SnS₄(100) is made neutral by a partly filled outer plane, and ends, before relaxing and in 2 cells of its face, in Sr, S₂ at 0.5 Å, Sr₂Sn₂S₄ at 2.5 Å", "AlSb ends, before relaxing and in one cell of its face, in AlSb, AlSb at 2.2 Å"], "other_endings": [], "bonding": "shortest distance across 2.37 Å (Al–S, the film's atom first); contacts within 1.17 times their covalent radii and 0.7 Å of both atoms' shortest: Al–S 2.7 per nm² at 2.37–2.39 Å, Sb–Sr 4.0 per nm² at 3.15–3.53 Å", "structure": {"cell_A": [[4.19, 5.947, 0.0], [-8.442, 5.947, 0.0], [0.0, 0.0, 57.6]], "symbols": "Sr S S Sr Sn S S Sr Sn S S S S Sr Sr S S Sr Sn S S Sr Sn S S S S Sr Sr S S Sr Sn S S Sr Sn S S S S Sr Sr S S Sr Sn S S Sr Sn S S S S Sr Al Sb Al Sb Al Sb Al Sb Al Sb Al Sb Al Sb Al Sb Al Sb Al Sb Al Sb Al Sb Al Sb Al Sb Al Sb Al Sb Al Sb Al Sb Al Sb Al Sb Al Sb Al Sb Al Sb Al Sb Al Sb Al Sb Al Sb Al Sb Al Sb Al Sb Al Sb Al Sb Al Sb", "substrate_atoms": 56, "positions_from_the_learned_potential_A": [[-4.18, 11.74, 7.11], [-5.47, 6.17, 7.4], [1.4, 6.45, 7.29], [0.52, 4.48, 9.36], [-4.41, 7.52, 9.08], [0.22, 1.63, 9.23], [-4.81, 9.91, 9.21], [-5.49, 4.1, 9.61], [-2.21, 1.81, 9.21], [-2.03, 7.35, 8.94], [-2.57, 4.15, 9.18], [-5.09, 6.59, 11.22], [1.19, 6.66, 11.21], [0.01, 0.02, 11.68], [-2.13, 6.02, 11.65], [-0.51, 3.34, 12.24], [-2.63, 9.28, 12.24], [-4.58, 8.02, 14.19], [0.32, 4.46, 14.19], [-7.08, 6.63, 14.19], [2.67, 4.9, 14.19], [-2.45, 2.07, 14.19], [-5.99, 4.46, 14.19], [-0.76, 6.63, 14.19], [-3.64, 4.9, 14.19], [-0.51, 3.34, 16.14], [-2.63, 9.28, 16.14], [4.19, 5.94, 16.69], [-2.13, 5.94, 16.69], [-5.13, 6.59, 17.24], [1.19, 6.59, 17.24], [0.65, 4.34, 19.19], [-4.35, 7.75, 19.19], [0.18, 1.51, 19.19], [-4.73, 10.11, 19.19], [-5.66, 4.34, 19.19], [-2.22, 1.81, 19.19], [-1.94, 7.46, 19.19], [-2.61, 4.17, 19.19], [-5.15, 6.6, 21.16], [1.22, 6.57, 21.13], [-8.38, 5.99, 21.73], [-2.16, 5.89, 21.64], [-0.48, 3.26, 22.25], [-2.66, 9.31, 22.24], [-4.8, 8.06, 23.89], [0.38, 4.53, 24.07], [-7.12, 6.51, 24.51], [2.7, 4.91, 24.17], [-2.31, 1.94, 24.25], [-6.02, 4.41, 24.24], [-0.7, 6.68, 24.02], [-3.66, 4.76, 24.07], [-0.62, 3.54, 26.1], [-2.7, 8.85, 26.01], [-2.21, 5.96, 26.34], [-0.93, 8.86, 49.63], [-4.63, 5.32, 50.49], [-3.54, 5.7, 48.08], [-1.35, 4.25, 47.89], [-1.39, 8.7, 45.69], [-4.83, 5.25, 45.76], [-3.51, 5.72, 43.5], [-1.35, 4.26, 43.5], [-1.42, 8.69, 41.26], [-4.86, 5.25, 41.26], [-3.51, 5.72, 39.03], [-1.35, 4.26, 39.03], [-1.42, 8.69, 36.79], [-4.86, 5.25, 36.79], [-3.51, 5.72, 34.56], [-1.35, 4.26, 34.56], [-1.39, 8.7, 32.36], [-4.87, 5.27, 32.36], [-3.48, 5.71, 30.15], [-1.33, 4.18, 30.03], [-1.34, 8.86, 27.92], [-4.86, 5.39, 27.96], [-6.54, 6.88, 49.63], [-6.05, 9.29, 50.49], [-4.96, 9.67, 48.08], [-2.77, 8.21, 47.89], [-7.0, 6.71, 45.69], [2.2, 3.27, 45.76], [-4.93, 9.68, 43.5], [-2.77, 8.22, 43.5], [-7.03, 6.71, 41.26], [2.16, 3.27, 41.26], [-4.93, 9.68, 39.03], [-2.77, 8.22, 39.03], [-7.03, 6.71, 36.79], [2.16, 3.27, 36.79], [-4.93, 9.68, 34.56], [-2.77, 8.22, 34.56], [-7.05, 6.74, 32.34], [2.18, 3.28, 32.32], [-4.87, 9.64, 30.08], [-2.69, 8.21, 30.13], [-6.71, 7.08, 28.49], [-5.81, 9.33, 27.67], [0.49, 4.9, 49.63], [0.98, 7.31, 50.49], [-2.12, 1.74, 48.08], [0.06, 0.28, 47.89], [0.02, 4.73, 45.69], [0.78, 7.24, 45.76], [-2.1, 1.75, 43.5], [0.07, 0.29, 43.5], [-0.0, 4.73, 41.26], [0.75, 7.23, 41.26], [-2.1, 1.75, 39.03], [0.07, 0.29, 39.03], [-0.0, 4.73, 36.79], [0.75, 7.23, 36.79], [-2.1, 1.75, 34.56], [0.07, 0.29, 34.56], [-0.02, 4.7, 32.29], [0.75, 7.21, 32.32], [-2.29, 1.73, 29.95], [-0.07, 0.32, 30.18], [0.38, 4.59, 27.98], [0.78, 7.24, 27.58]], "relaxed_positions_A": [[-4.18, 11.74, 7.11], [-5.47, 6.17, 7.4], [1.4, 6.45, 7.29], [0.52, 4.48, 9.36], [-4.41, 7.52, 9.08], [0.22, 1.63, 9.23], [-4.81, 9.91, 9.21], [-5.49, 4.1, 9.61], [-2.21, 1.81, 9.21], [-2.03, 7.35, 8.94], [-2.57, 4.15, 9.18], [-5.09, 6.59, 11.22], [1.19, 6.66, 11.21], [0.01, 0.02, 11.68], [-2.13, 6.02, 11.65], [-0.51, 3.34, 12.24], [-2.63, 9.28, 12.24], [-4.58, 8.02, 14.19], [0.32, 4.46, 14.19], [-7.08, 6.63, 14.19], [2.67, 4.9, 14.19], [-2.45, 2.07, 14.19], [-5.99, 4.46, 14.19], [-0.76, 6.63, 14.19], [-3.64, 4.9, 14.19], [-0.51, 3.34, 16.14], [-2.63, 9.28, 16.14], [4.19, 5.94, 16.69], [-2.13, 5.94, 16.69], [-5.13, 6.59, 17.24], [1.19, 6.59, 17.24], [0.65, 4.34, 19.19], [-4.35, 7.75, 19.19], [0.18, 1.51, 19.19], [-4.73, 10.11, 19.19], [-5.66, 4.34, 19.19], [-2.22, 1.81, 19.19], [-1.94, 7.46, 19.19], [-2.61, 4.17, 19.19], [-5.16, 6.6, 21.14], [1.21, 6.57, 21.12], [-8.38, 6.0, 21.76], [-2.17, 5.89, 21.66], [-0.49, 3.26, 22.24], [-2.67, 9.31, 22.24], [-4.79, 8.06, 23.94], [0.37, 4.53, 24.07], [-7.12, 6.5, 24.5], [2.69, 4.92, 24.16], [-2.31, 1.95, 24.28], [-6.02, 4.39, 24.25], [-0.7, 6.69, 24.01], [-3.66, 4.77, 24.07], [-0.6, 3.54, 26.1], [-2.7, 8.86, 26.02], [-2.19, 5.96, 26.36], [-0.93, 8.86, 49.64], [-4.63, 5.32, 50.5], [-3.54, 5.7, 48.09], [-1.35, 4.25, 47.9], [-1.39, 8.7, 45.7], [-4.82, 5.25, 45.77], [-3.51, 5.72, 43.51], [-1.34, 4.26, 43.51], [-1.42, 8.69, 41.27], [-4.86, 5.25, 41.27], [-3.51, 5.72, 39.04], [-1.34, 4.26, 39.04], [-1.42, 8.69, 36.8], [-4.86, 5.25, 36.8], [-3.51, 5.72, 34.57], [-1.34, 4.26, 34.57], [-1.38, 8.7, 32.37], [-4.86, 5.26, 32.35], [-3.5, 5.73, 30.14], [-1.34, 4.21, 30.02], [-1.32, 8.86, 27.94], [-4.87, 5.4, 27.92], [-6.53, 6.88, 49.64], [-6.05, 9.29, 50.5], [-4.96, 9.67, 48.09], [-2.77, 8.21, 47.9], [-7.0, 6.71, 45.7], [2.2, 3.27, 45.77], [-4.93, 9.68, 43.51], [-2.76, 8.22, 43.51], [-7.02, 6.71, 41.27], [2.17, 3.26, 41.27], [-4.93, 9.68, 39.04], [-2.76, 8.22, 39.04], [-7.02, 6.71, 36.8], [2.17, 3.26, 36.8], [-4.93, 9.68, 34.57], [-2.76, 8.22, 34.57], [-7.04, 6.74, 32.35], [2.18, 3.28, 32.33], [-4.87, 9.64, 30.1], [-2.69, 8.22, 30.13], [-6.75, 7.06, 28.43], [-5.82, 9.33, 27.68], [0.49, 4.9, 49.64], [0.98, 7.31, 50.5], [-2.12, 1.74, 48.09], [0.07, 0.28, 47.9], [0.03, 4.73, 45.7], [0.78, 7.23, 45.77], [-2.09, 1.75, 43.51], [0.07, 0.29, 43.51], [0.0, 4.73, 41.27], [0.75, 7.23, 41.27], [-2.09, 1.75, 39.04], [0.07, 0.29, 39.04], [0.0, 4.73, 36.8], [0.75, 7.23, 36.8], [-2.09, 1.75, 34.57], [0.07, 0.29, 34.57], [-0.02, 4.71, 32.3], [0.76, 7.22, 32.32], [-2.26, 1.74, 29.97], [-0.06, 0.31, 30.18], [0.38, 4.61, 28.0], [0.79, 7.24, 27.58]], "largest_force_eV_per_A": 0.064}, "notes_on_the_results": {"warnings": ["Sr₂SnS₄'s bare levels, and so the dipole, are those of its partly filled plane, and may be far from a real surface's. So may the line-up, where the crystals hardly bond."]}, "run_times": ["structure search with the learned potential PET-MAD and D3 (122 atoms): 304 s on 16 vCPUs (AMD EPYC).", "r²SCAN+rVV10 potentials and edges of a bulk crystal in our DFT code, 2 runs (2 to 14 atoms): 8 to 10 s each on 16 vCPUs (AMD EPYC).", "HSE06 band edges of a bulk crystal in our DFT code, 2 runs (2 to 14 atoms): 14 to 15 s each on 16 vCPUs (AMD EPYC).", "r²SCAN+rVV10 relaxation of a slab in our DFT code, 3 runs (56 to 122 atoms): 39 to 127 s each on 16 vCPUs (Intel Xeon).", "r²SCAN+rVV10 single point of a slab in our DFT code, 3 runs (56 to 122 atoms): 36 to 123 s each on 16 vCPUs (Intel Xeon)."]}